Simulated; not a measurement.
{"series": "Adsorption of the compounds MBr4 on hydroxylated monoclinic ZrO₂(-111), with 4.5 bridging OH per nm²", "what_changes": "the central atom M", "about": "These values are gathered from the members' own records, and the series may have further members that aren't given here. A pair of members is compared in the methods that have both. The methods disagree on it if two put it in opposite orders, each by more than any stated margin, and it's otherwise too close to tell if one is within that margin. Signs are counted likewise. A percentage is null where the mean size is within the margin. Agreement between methods doesn't show that they're right.", "quantities": [{"quantity": "adsorption energy, in eV", "methods_and_checks": ["Plane-wave PAW DFT, with one adsorbate in a periodic slab's cell. A learned potential proposed the poses, r²SCAN+rVV10 relaxed the best, and the other functionals took its lowest structure, which they relaxed again on metals and left as it was elsewhere, so another form may be lower in them. Each value is for the lowest structure found in which the adsorbate stays whole, counted from the clean slab and the free adsorbate, and is negative for binding. A member that reacted in every start, or in effect in its lowest structure, is missing. Reactions weren't searched for and no barrier was calculated, so a member with no remark on a lower product may be only metastable too. Members can also differ in their cell, as each one's coverage shows, and unlike surfaces in their slab's thickness and in how fully they're ended."], "members": [{"member": "SiBr4", "note": "0.8 per nm²; Br bonded to the surface's Zr at 2.85 Å, hydrogen-bonded, with 1 Br–Si bond much stretched, with 1 Zr–O bond of the slab opened; its class is unchecked against measurements; its own record has a doubt", "r²SCAN+rVV10": -2.28, "rev-vdW-DF2": -1.85, "RPBE-D3": -1.65, "HSE06-D3": -2.82, "ωB97M-V": -2.42}, {"member": "TiBr4", "note": "0.8 per nm²; Ti bonded to the surface's O at 1.93 Å, hydrogen-bonded, with 1 Zr–O bond of the slab opened; its class is unchecked against measurements", "r²SCAN+rVV10": -2.78, "rev-vdW-DF2": -2.26, "RPBE-D3": -2.17, "HSE06-D3": -3.41, "ωB97M-V": -3.02}, {"member": "HfBr4", "note": "0.8 per nm²; Hf bonded to the surface's O at 2.08 Å, hydrogen-bonded, with 1 Zr–O bond of the slab opened; its class is unchecked against measurements", "r²SCAN+rVV10": -3.41, "rev-vdW-DF2": -2.86, "RPBE-D3": -2.69, "HSE06-D3": -3.98, "ωB97M-V": -3.68}], "agreement": {"margin": 0.05, "all methods": {"on_each_member's_sign": {"agree": 3, "disagree": 0}, "on_each_pair's_order": {"agree": 3, "disagree": 0}}, "rev-vdW-DF2 against r²SCAN+rVV10": {"on_each_member's_sign": {"agree": 3, "disagree": 0}, "on_each_pair's_order": {"agree": 3, "disagree": 0}, "mean_difference": 0.5, "mean_absolute_difference_as_percent_of_the_mean_size": 17.7, "mean_absolute_difference_in_changes_between_members_as_percent_of_their_mean_size": 10.6}, "RPBE-D3 against r²SCAN+rVV10": {"on_each_member's_sign": {"agree": 3, "disagree": 0}, "on_each_pair's_order": {"agree": 3, "disagree": 0}, "mean_difference": 0.653, "mean_absolute_difference_as_percent_of_the_mean_size": 23.1, "mean_absolute_difference_in_changes_between_members_as_percent_of_their_mean_size": 9.7}, "HSE06-D3 against r²SCAN+rVV10": {"on_each_member's_sign": {"agree": 3, "disagree": 0}, "on_each_pair's_order": {"agree": 3, "disagree": 0}, "mean_difference": -0.58, "mean_absolute_difference_as_percent_of_the_mean_size": 20.5, "mean_absolute_difference_in_changes_between_members_as_percent_of_their_mean_size": 8.0}, "ωB97M-V against r²SCAN+rVV10": {"on_each_member's_sign": {"agree": 3, "disagree": 0}, "on_each_pair's_order": {"agree": 3, "disagree": 0}, "mean_difference": -0.217, "mean_absolute_difference_as_percent_of_the_mean_size": 7.7, "mean_absolute_difference_in_changes_between_members_as_percent_of_their_mean_size": 11.5}}}]}